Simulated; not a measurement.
{"material": "I4/m Ga₂Te₅(101) on Pnma BaCu₂Se₂(100)", "family": "junctions of semiconductors and insulators", "design": {"substrate": "BaCu2Se2", "film": "Ga2Te5", "fit": 1}, "method": "One abrupt interface between two stoichiometric slabs in vacuum, at 0 K, with the film strained to the substrate. Indices are on the axes of each space group's standard setting. Each crystal was relaxed beforehand in r²SCAN+rVV10 in VASP. The learned potential PET-MAD ranked its faces and endings, and with D3 chose the arrangement, and but for magnetic metals and some other magnets set the film's thinning and inner displacements and each slab's far face, which DFT holds as they are. r²SCAN+rVV10 in our DFT code (PAW, 480 eV, dipole correction) relaxed up to 6 Å on each side of the interface, and the same atoms of each slab alone, for up to three pairs of endings. The values are those of the pair with the highest work of separation less the cost of its two cuts, which is the potential's less what the bare slabs gain in DFT. Band edges are those of the unstrained bulk crystals in HSE06, plus any spin–orbit shift from r²SCAN in VASP, lined up by the atoms' potentials in each slab's middle, and followed to the interface along any field there.", "check_against_measurements": {"summary": "The valence offsets were compared with published measurements on 103 pairs, whatever face was measured, and the conduction offsets on 40, many of them derived from measured gaps. They were 0.91 and 0.93 eV off (root mean square). Half of the valence offsets were within 0.38 eV, but 19 missed by over 1 eV, and the worst by 3.9 eV. Sorted afterwards, those with a face that is said to be made neutral by a partly filled plane, or with a warning of a field, did no better than predicting no change, and those with a gap of over 6 eV were about 1.2 eV off. The work and the dipole are unchecked. About a fifth of the library was added after this comparison: most of its magnets, ordered alloys and semimetals, every crystal of over 24 atoms, and those with Pr, Nd or a noble gas.", "properties": {"valence offset": {"bar": "missed, with a mean error in a change of 0.92 eV, against a bar of 0.35 and 1.76 for predicting no change", "least_change_taken_as_resolved": "0.95 eV"}, "conduction offset": {"bar": "missed, with a mean error in a change of 0.70 eV, against a bar of 0.35 and 1.42 for predicting no change", "least_change_taken_as_resolved": "0.95 eV"}}}, "warnings": ["Nothing tests how far the two crystals would react in time, or whether this interface could be grown. Other faces, endings or oxygen contents can give very different values."], "caution": "Some of these results are doubtful; see the notes after them.", "substrate": {"formula": "BaCu2Se2", "space_group": "Pnma", "lattice_lengths_A": [9.511, 4.175, 10.752], "face": "(100)", "cells_in_the_ending": 1, "outer_planes_before_relaxing": "Cu₂, Se at 0.5 Å, Se at 0.9 Å, Cu₂ at 1.4 Å", "on_the_relaxed_bare_face": "each element's outermost atom lies at a depth of 0.0 Å for Cu, 0.1 Å for Se and 2.7 Å for Ba", "hse06_gap_eV": 1.69, "r2scan_rvv10_gap_without_spin_orbit_coupling_eV": 1.0, "spin_orbit_coupling_included": true, "bare_ionisation_energy_eV": 5.47, "bare_electron_affinity_eV": 3.78}, "film": {"formula": "Ga2Te5", "space_group": "I4/m", "lattice_lengths_A": [8.016, 8.016, 6.861], "face": "(101)", "cells_in_the_ending": 1, "outer_planes_before_relaxing": "Te, Ga at 0.4 Å, Te at 0.8 Å, Te at 1.7 Å", "on_the_relaxed_bare_face": "each element's outermost atom lies at a depth of 0.0 Å for Te and 1.5 Å for Ga", "note": "The lattice lengths are the unstrained crystal's, and the bare levels the strained film's.", "hse06_gap_eV": 1.5, "r2scan_rvv10_gap_without_spin_orbit_coupling_eV": 1.18, "spin_orbit_coupling_included": true, "bare_ionisation_energy_eV": 5.46, "bare_electron_affinity_eV": 3.96}, "fit": "2 cells of Ga₂Te₅(101) on 2 of BaCu₂Se₂(100), with [010] along [010], in 89.8 Å² and 170 atoms; the film is strained by +4.2% and +1.9% in the plane and −1.3% along its normal", "values": {"valence_offset_eV": -0.37, "conduction_offset_eV": -0.57, "work_of_separation_J_per_m2": 0.79, "shortest_distance_across_A": 2.48, "interface_dipole_eV": -0.38, "alignment": "staggered (type II), with the lower conduction edge in Ga₂Te₅ and the higher valence edge in BaCu₂Se₂"}, "standard_errors": {}, "definitions": {"valence_offset_eV": "The film's valence edge less the substrate's.", "conduction_offset_eV": "The film's conduction edge less the substrate's.", "work_of_separation_J_per_m2": "The energy to part the interface into two relaxed slabs, with the film still strained.", "shortest_distance_across_A": "The shortest distance between an atom of the substrate and one of the film.", "interface_dipole_eV": "How far joining raises the film's levels against the substrate's, from where a common vacuum level puts them."}, "search": ["the learned potential PET-MAD, with D3's dispersion, relaxed 48 placings of 3 pairs of endings, and has a work of separation of 0.80 J/m² for this one", "BaCu₂Se₂ ends, before relaxing and in one cell of its face, in Cu₂, Se at 0.5 Å, Se at 0.9 Å, Cu₂ at 1.4 Å", "Ga₂Te₅ ends, before relaxing and in one cell of its face, in Te, Ga at 0.4 Å, Te at 0.8 Å, Te at 1.7 Å"], "other_endings": ["in the same DFT with BaCu₂Se₂ ending in Se, Ba₂ at 0.9 Å, Se at 1.7 Å, Cu₂ at 2.6 Å, which ranks 0.16 J/m² behind: valence offset −0.39 eV, conduction offset −0.59 eV, dipole +1.12 eV and work of separation 0.63 J/m², with a bare ionisation energy of 3.94 eV for BaCu₂Se₂ and Ga–Se nearest across (its joined cell's furthest atom, of Ga, moved 1.33 Å; less sure, for a field in a slab, a rearranged joined cell and a rearranged bare slab)", "in the same DFT with BaCu₂Se₂ ending in Ba, Se at 0.8 Å, Cu₂ at 1.7 Å, Se at 2.1 Å (the cut goes through a plane of Ba₂, and leaves it partly filled, with Ba), which ranks 0.35 J/m² behind: valence offset −0.63 eV, conduction offset −0.83 eV, dipole +1.73 eV and work of separation 0.47 J/m², with a bare ionisation energy of 3.09 eV for BaCu₂Se₂ and Te–Cu nearest across (its joined cell's furthest atom, of Ga, moved 1.36 Å; less sure, for next to no gap in the joined cell, a rearranged joined cell and a rearranged bare slab)"], "bonding": "shortest distance across 2.48 Å (Ga–Se, the film's atom first); contacts within 1.17 times their covalent radii and 0.7 Å of both atoms' shortest: Ga–Se 2.2 per nm² at 2.48 Å, Te–Cu 10.0 per nm² at 2.53–2.74 Å, Ga–Cu 1.1 per nm² at 2.83 Å", "structure": {"cell_A": [[8.351, 0.0, 0.0], [0.0, 10.752, 0.0], [0.0, 0.0, 64.0]], "symbols": "Se Ba Ba Se Cu Cu Se Se Cu Cu Se Ba Ba Se Cu Cu Se Se Cu Cu Se Ba Ba Se Cu Cu Se Se Cu Cu Se Ba Ba Se Cu Cu Se Se Cu Cu Se Ba Ba Se Cu Cu Se Se Cu Cu Se Ba Ba Se Cu Cu Se Se Cu Cu Se Ba Ba Se Cu Cu Se Se Cu Cu Se Ba Ba Se Cu Cu Se Se Cu Cu Se Ba Ba Se Cu Cu Se Se Cu Cu Se Ba Ba Se Cu Cu Se Se Cu Cu Te Ga Te Te Te Ga Te Te Ga Te Te Te Ga Te Te Ga Te Te Te Ga Te Te Ga Te Te Te Ga Te Te Ga Te Te Te Ga Te Te Ga Te Te Te Ga Te Te Ga Te Te Te Ga Te Te Ga Te Te Te Ga Te Te Ga Te Te Te Ga Te Te Ga Te Te Te Ga Te", "substrate_atoms": 100, "positions_from_the_learned_potential_A": [[3.13, 4.97, 7.66], [1.04, 7.09, 8.5], [3.13, 2.05, 8.77], [1.04, 10.36, 9.23], [3.12, 4.95, 10.09], [3.13, 9.57, 10.29], [1.04, 3.57, 10.8], [3.13, 7.22, 11.12], [1.04, 1.12, 11.38], [1.04, 5.89, 11.69], [3.13, 0.39, 12.39], [1.04, 8.85, 13.21], [3.13, 3.47, 13.37], [1.04, 5.8, 14.15], [3.13, 0.47, 14.93], [3.13, 6.57, 15.14], [1.04, 1.82, 15.46], [3.13, 8.93, 15.87], [1.04, 4.18, 16.19], [1.04, 10.29, 16.4], [3.13, 4.96, 17.18], [1.04, 7.28, 17.96], [3.13, 1.91, 18.12], [1.04, 10.33, 18.91], [3.13, 4.91, 19.68], [3.13, 9.55, 19.9], [1.04, 3.55, 20.21], [3.13, 7.2, 20.63], [1.04, 1.2, 20.94], [1.04, 5.84, 21.16], [3.13, 0.42, 21.93], [1.04, 8.85, 22.72], [3.13, 3.47, 22.88], [1.04, 5.8, 23.66], [3.13, 0.47, 24.44], [3.13, 6.57, 24.65], [1.04, 1.82, 24.97], [3.13, 8.93, 25.38], [1.05, 4.17, 25.69], [1.07, 10.27, 25.94], [3.11, 4.99, 26.67], [0.98, 7.28, 27.49], [3.15, 1.95, 27.65], [1.03, 10.4, 28.38], [3.39, 4.18, 30.11], [3.1, 9.63, 29.19], [1.14, 3.6, 29.69], [2.79, 7.61, 30.35], [0.72, 1.86, 31.19], [0.84, 5.9, 30.55], [7.31, 4.97, 7.66], [5.22, 7.09, 8.5], [7.31, 2.05, 8.77], [5.22, 10.36, 9.23], [7.3, 4.95, 10.09], [7.31, 9.57, 10.29], [5.22, 3.57, 10.8], [7.31, 7.22, 11.12], [5.22, 1.12, 11.38], [5.21, 5.89, 11.69], [7.31, 0.39, 12.39], [5.22, 8.85, 13.21], [7.31, 3.47, 13.37], [5.22, 5.8, 14.15], [7.31, 0.47, 14.93], [7.31, 6.57, 15.14], [5.22, 1.82, 15.46], [7.31, 8.93, 15.87], [5.22, 4.18, 16.19], [5.22, 10.29, 16.4], [7.31, 4.96, 17.18], [5.22, 7.28, 17.96], [7.31, 1.91, 18.12], [5.22, 10.33, 18.91], [7.31, 4.91, 19.68], [7.31, 9.55, 19.9], [5.22, 3.55, 20.21], [7.31, 7.2, 20.63], [5.22, 1.2, 20.94], [5.22, 5.84, 21.16], [7.31, 0.42, 21.93], [5.22, 8.85, 22.72], [7.31, 3.47, 22.88], [5.22, 5.8, 23.66], [7.31, 0.47, 24.44], [7.31, 6.57, 24.65], [5.22, 1.82, 24.97], [7.31, 8.93, 25.38], [5.17, 4.16, 25.7], [5.22, 10.27, 25.92], [7.28, 4.94, 26.65], [5.16, 7.26, 27.44], [7.37, 1.87, 27.55], [5.22, 10.36, 28.5], [7.33, 4.89, 29.13], [7.34, 9.62, 29.53], [5.65, 3.25, 29.89], [7.06, 7.19, 29.94], [5.88, 0.76, 30.63], [5.0, 6.88, 31.12], [7.02, 1.73, 56.34], [6.45, 3.66, 54.79], [3.01, 0.75, 55.3], [5.79, 10.67, 54.6], [4.28, 4.02, 53.39], [5.63, 6.26, 53.11], [0.02, 3.04, 52.75], [2.85, 1.05, 50.86], [5.54, 8.6, 50.47], [6.98, 0.06, 50.12], [5.55, 4.36, 49.19], [8.27, 3.29, 48.25], [5.53, 0.13, 47.9], [4.04, 2.3, 47.51], [7.02, 0.22, 45.71], [5.54, 2.4, 45.33], [6.98, 4.61, 44.97], [5.55, 8.9, 44.04], [4.1, 2.46, 43.1], [5.53, 4.68, 42.76], [8.22, 1.47, 42.36], [7.02, 4.77, 40.57], [5.54, 6.94, 40.18], [6.98, 9.15, 39.83], [5.55, 2.7, 38.9], [8.27, 1.63, 37.96], [5.53, 9.22, 37.61], [4.04, 0.64, 37.22], [7.02, 9.34, 35.42], [5.51, 0.71, 34.98], [6.97, 2.94, 34.52], [5.48, 7.3, 33.79], [4.14, 0.66, 32.67], [5.4, 3.0, 32.34], [3.82, 5.05, 32.49], [2.85, 7.1, 56.34], [2.28, 9.03, 54.79], [7.19, 6.13, 55.3], [1.62, 5.29, 54.6], [0.1, 9.4, 53.39], [1.46, 0.89, 53.11], [4.19, 8.42, 52.75], [7.02, 6.42, 50.86], [1.36, 3.23, 50.47], [2.8, 5.44, 50.12], [1.37, 9.73, 49.19], [4.1, 8.67, 48.25], [1.35, 5.51, 47.9], [8.22, 7.68, 47.51], [2.85, 5.6, 45.71], [1.36, 7.77, 45.33], [2.8, 9.98, 44.97], [1.37, 3.53, 44.04], [8.27, 7.84, 43.1], [1.35, 10.05, 42.76], [4.04, 6.85, 42.36], [2.85, 10.14, 40.57], [1.36, 1.57, 40.18], [2.8, 3.78, 39.83], [1.37, 8.07, 38.9], [4.1, 7.01, 37.96], [1.35, 3.85, 37.61], [8.22, 6.02, 37.22], [2.84, 3.87, 35.48], [1.47, 6.15, 35.13], [2.8, 8.4, 34.59], [1.24, 1.93, 33.77], [8.29, 6.13, 33.0], [1.38, 8.31, 32.29], [8.03, 10.43, 31.95]], "relaxed_positions_A": [[3.13, 4.97, 7.66], [1.04, 7.09, 8.5], [3.13, 2.05, 8.77], [1.04, 10.36, 9.23], [3.12, 4.95, 10.09], [3.13, 9.57, 10.29], [1.04, 3.57, 10.8], [3.13, 7.22, 11.12], [1.04, 1.12, 11.38], [1.04, 5.89, 11.69], [3.13, 0.39, 12.39], [1.04, 8.85, 13.21], [3.13, 3.47, 13.37], [1.04, 5.8, 14.15], [3.13, 0.47, 14.93], [3.13, 6.57, 15.14], [1.04, 1.82, 15.46], [3.13, 8.93, 15.87], [1.04, 4.18, 16.19], [1.04, 10.29, 16.4], [3.13, 4.96, 17.18], [1.04, 7.28, 17.96], [3.13, 1.91, 18.12], [1.04, 10.33, 18.91], [3.13, 4.91, 19.68], [3.13, 9.55, 19.9], [1.04, 3.55, 20.21], [3.13, 7.2, 20.63], [1.04, 1.2, 20.94], [1.04, 5.84, 21.16], [3.13, 0.42, 21.93], [1.04, 8.85, 22.72], [3.13, 3.47, 22.88], [1.04, 5.8, 23.66], [3.13, 0.47, 24.44], [3.13, 6.57, 24.65], [1.04, 1.82, 24.97], [3.13, 8.93, 25.38], [1.07, 4.18, 25.71], [1.06, 10.28, 25.92], [3.12, 4.98, 26.72], [0.98, 7.29, 27.48], [3.14, 1.93, 27.64], [1.02, 10.39, 28.37], [3.37, 4.17, 30.09], [3.07, 9.62, 29.2], [1.11, 3.58, 29.72], [2.78, 7.6, 30.38], [0.68, 1.88, 31.26], [0.84, 5.88, 30.54], [7.31, 4.97, 7.66], [5.22, 7.09, 8.5], [7.31, 2.05, 8.77], [5.22, 10.36, 9.23], [7.3, 4.95, 10.09], [7.31, 9.57, 10.29], [5.22, 3.57, 10.8], [7.31, 7.22, 11.12], [5.22, 1.12, 11.38], [5.21, 5.89, 11.69], [7.31, 0.39, 12.39], [5.22, 8.85, 13.21], [7.31, 3.47, 13.37], [5.22, 5.8, 14.15], [7.31, 0.47, 14.93], [7.31, 6.57, 15.14], [5.22, 1.82, 15.46], [7.31, 8.93, 15.87], [5.22, 4.18, 16.19], [5.22, 10.29, 16.4], [7.31, 4.96, 17.18], [5.22, 7.28, 17.96], [7.31, 1.91, 18.12], [5.22, 10.33, 18.91], [7.31, 4.91, 19.68], [7.31, 9.55, 19.9], [5.22, 3.55, 20.21], [7.31, 7.2, 20.63], [5.22, 1.2, 20.94], [5.22, 5.84, 21.16], [7.31, 0.42, 21.93], [5.22, 8.85, 22.72], [7.31, 3.47, 22.88], [5.22, 5.8, 23.66], [7.31, 0.47, 24.44], [7.31, 6.57, 24.65], [5.22, 1.82, 24.97], [7.31, 8.93, 25.38], [5.17, 4.17, 25.72], [5.22, 10.28, 25.89], [7.28, 4.93, 26.66], [5.17, 7.27, 27.44], [7.36, 1.87, 27.55], [5.21, 10.34, 28.52], [7.33, 4.91, 29.14], [7.34, 9.64, 29.56], [5.64, 3.25, 29.88], [7.06, 7.21, 29.96], [5.91, 0.8, 30.59], [5.01, 6.92, 31.18], [7.05, 1.74, 56.38], [6.48, 3.67, 54.83], [3.03, 0.77, 55.34], [5.82, 10.68, 54.64], [4.3, 4.04, 53.43], [5.66, 6.28, 53.15], [0.04, 3.06, 52.79], [2.87, 1.07, 50.9], [5.56, 8.62, 50.51], [7.0, 0.08, 50.16], [5.57, 4.37, 49.23], [8.3, 3.31, 48.29], [5.55, 0.15, 47.94], [4.07, 2.32, 47.55], [7.05, 0.24, 45.75], [5.56, 2.41, 45.37], [7.0, 4.62, 45.02], [5.57, 8.92, 44.08], [4.12, 2.48, 43.14], [5.55, 4.69, 42.8], [8.24, 1.49, 42.4], [7.05, 4.78, 40.61], [5.56, 6.96, 40.22], [7.0, 9.17, 39.87], [5.57, 2.72, 38.94], [8.3, 1.65, 38.0], [5.55, 9.24, 37.65], [4.07, 0.66, 37.26], [7.03, 9.33, 35.48], [5.53, 0.69, 35.0], [7.0, 2.92, 34.52], [5.43, 7.27, 33.79], [4.15, 0.66, 32.68], [5.43, 2.99, 32.33], [3.84, 5.03, 32.47], [2.87, 7.12, 56.38], [2.3, 9.05, 54.83], [7.21, 6.14, 55.34], [1.64, 5.31, 54.64], [0.12, 9.41, 53.43], [1.48, 0.9, 53.15], [4.22, 8.43, 52.79], [7.05, 6.44, 50.9], [1.39, 3.24, 50.51], [2.82, 5.45, 50.16], [1.4, 9.75, 49.23], [4.12, 8.68, 48.29], [1.38, 5.52, 47.94], [8.24, 7.69, 47.55], [2.87, 5.61, 45.75], [1.39, 7.79, 45.37], [2.82, 10.0, 45.02], [1.4, 3.54, 44.08], [8.3, 7.85, 43.14], [1.38, 10.07, 42.8], [4.07, 6.86, 42.4], [2.87, 10.16, 40.61], [1.39, 1.58, 40.22], [2.82, 3.79, 39.87], [1.4, 8.09, 38.94], [4.12, 7.02, 38.0], [1.38, 3.86, 37.65], [8.24, 6.03, 37.26], [2.86, 3.89, 35.52], [1.46, 6.13, 35.12], [2.8, 8.39, 34.6], [1.28, 1.89, 33.75], [8.28, 6.13, 33.0], [1.36, 8.33, 32.27], [7.99, 10.44, 31.99]], "largest_force_eV_per_A": 0.01}, "notes_on_the_results": {"warnings": ["The joined cell has rearranged, moving an atom of Cu in BaCu₂Se₂ by 1.2 Å, and another search could end elsewhere.", "The crystals have begun to react or mix, and the values include that. These atoms have lost at least half of their shortest bonds to their own crystal, and are bonded to the other: 2 Cu of BaCu₂Se₂ (from Se to Te) and 1 Cu of BaCu₂Se₂ (from Cu to Te).", "Alone, the slab of Ga₂Te₅ has rearranged, moving an atom of Ga by 1.3 Å. Its bare levels are that slab's, and the work is measured against it."]}, "run_times": ["structure search with the learned potential PET-MAD and D3 (170 atoms): 335 s on 16 vCPUs (AMD EPYC).", "r²SCAN+rVV10 potentials and edges of a bulk crystal in our DFT code, 2 runs (7 to 20 atoms): 7 to 10 s each on 16 vCPUs (AMD EPYC, Intel Xeon).", "HSE06 band edges of a bulk crystal in our DFT code (20 atoms): 23 s on 60 vCPUs (AMD EPYC).", "HSE06 band edges of a bulk crystal in our DFT code (7 atoms): 8 s on 16 vCPUs (AMD EPYC).", "r²SCAN+rVV10 relaxation of a slab in our DFT code, 7 runs (70 to 170 atoms): 117 to 978 s each on 16 vCPUs (AMD EPYC, Intel Xeon).", "r²SCAN+rVV10 single point of a slab in our DFT code, 7 runs (70 to 170 atoms): 89 to 585 s each on 16 vCPUs (AMD EPYC, Intel Xeon)."]}